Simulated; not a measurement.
{"series": "Adsorption of chlorinating gases on amorphous Al₂O₃ with 7.2 OH per nm²", "what_changes": "the gas", "about": "These values are gathered from the members' own records, and the series may have further members that aren't given here. A pair of members is compared in the methods that have both. The methods disagree on it if two put it in opposite orders, each by more than any stated margin, and it's otherwise too close to tell if one is within that margin. Signs are counted likewise. A percentage is null where the mean size is within the margin. Agreement between methods doesn't show that they're right.", "quantities": [{"quantity": "adsorption energy, in eV", "methods_and_checks": ["Plane-wave PAW DFT, with one adsorbate in a periodic slab's cell. A learned potential proposed the poses, r²SCAN+rVV10 relaxed the best, and the other functionals took its lowest structure, which they relaxed again on metals and left as it was elsewhere, so another form may be lower in them. Each value is for the lowest structure found in which the adsorbate stays whole, counted from the clean slab and the free adsorbate, and is negative for binding. A member that reacted in every start, or in effect in its lowest structure, is missing. Reactions weren't searched for and no barrier was calculated, so a member with no remark on a lower product may be only metastable too. Members can also differ in their cell, as each one's coverage shows, and unlike surfaces in their slab's thickness and in how fully they're ended."], "members": [{"member": "HCl", "note": "0.9 per nm²; hydrogen-bonded; counted from a metastable form of the clean slab; the search also met a lower product of a reaction, at -1.43 eV in r²SCAN+rVV10; its class is unchecked against measurements", "r²SCAN+rVV10": -0.53, "rev-vdW-DF2": -0.48, "RPBE-D3": -0.5, "HSE06-D3": -0.53, "ωB97M-V": -0.47}, {"member": "Cl2", "note": "0.9 per nm²; Cl partly bonded to the surface's O at 2.21 Å, hydrogen-bonded, with 1 O–H bond of the slab opened; counted from a metastable form of the clean slab; its class is unchecked against measurements", "r²SCAN+rVV10": -0.78, "rev-vdW-DF2": -0.71, "RPBE-D3": -0.66, "HSE06-D3": -0.67, "ωB97M-V": -0.49}, {"member": "BCl3", "note": "0.9 per nm²; B bonded to the surface's O at 1.49 Å, hydrogen-bonded, with 1 O–H bond of the slab opened, reaching below the outermost atoms; counted from a metastable form of the clean slab; its class is unchecked against measurements", "r²SCAN+rVV10": -1.87, "rev-vdW-DF2": -1.59, "RPBE-D3": -1.48, "HSE06-D3": -1.97, "ωB97M-V": -1.99}], "agreement": {"margin": 0.05, "all methods": {"on_each_member's_sign": {"agree": 3, "disagree": 0}, "on_each_pair's_order": {"agree": 2, "disagree": 0, "too_close_to_tell": 1}}, "rev-vdW-DF2 against r²SCAN+rVV10": {"on_each_member's_sign": {"agree": 3, "disagree": 0}, "on_each_pair's_order": {"agree": 3, "disagree": 0}, "mean_difference": 0.133, "mean_absolute_difference_as_percent_of_the_mean_size": 12.6, "mean_absolute_difference_in_changes_between_members_as_percent_of_their_mean_size": 17.2}, "RPBE-D3 against r²SCAN+rVV10": {"on_each_member's_sign": {"agree": 3, "disagree": 0}, "on_each_pair's_order": {"agree": 3, "disagree": 0}, "mean_difference": 0.18, "mean_absolute_difference_as_percent_of_the_mean_size": 17.0, "mean_absolute_difference_in_changes_between_members_as_percent_of_their_mean_size": 26.9}, "HSE06-D3 against r²SCAN+rVV10": {"on_each_member's_sign": {"agree": 3, "disagree": 0}, "on_each_pair's_order": {"agree": 3, "disagree": 0}, "mean_difference": 0.00333, "mean_absolute_difference_as_percent_of_the_mean_size": 6.6, "mean_absolute_difference_in_changes_between_members_as_percent_of_their_mean_size": 15.7}, "ωB97M-V against r²SCAN+rVV10": {"on_each_member's_sign": {"agree": 3, "disagree": 0}, "on_each_pair's_order": {"agree": 2, "disagree": 0, "too_close_to_tell": 1}, "mean_difference": 0.0767, "mean_absolute_difference_as_percent_of_the_mean_size": 14.8, "mean_absolute_difference_in_changes_between_members_as_percent_of_their_mean_size": 30.6}}}]}